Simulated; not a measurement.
{"material": "P4/nmm CaHI(001) on F-43m NbFeSb(110)", "family": "junctions of semiconductors and insulators", "design": {"substrate": "NbFeSb", "film": "CaHI", "fit": 1}, "method": "One abrupt interface between two stoichiometric slabs in vacuum, at 0 K, with the film strained to the substrate. Indices are on the axes of each space group's standard setting. Each crystal was relaxed beforehand in r²SCAN+rVV10 in VASP. The learned potential PET-MAD ranked its faces and endings, and with D3 chose the arrangement, and but for magnetic metals and some other magnets set the film's thinning and inner displacements and each slab's far face, which DFT holds as they are. r²SCAN+rVV10 in our DFT code (PAW, 480 eV, dipole correction) relaxed up to 6 Å on each side of the interface, and the same atoms of each slab alone, for up to three pairs of endings. The values are those of the pair with the highest work of separation less the cost of its two cuts, which is the potential's less what the bare slabs gain in DFT. Band edges are those of the unstrained bulk crystals in HSE06, plus any spin–orbit shift from r²SCAN in VASP, lined up by the atoms' potentials in each slab's middle, and followed to the interface along any field there.", "check_against_measurements": {"summary": "The valence offsets were compared with published measurements on 103 pairs, whatever face was measured, and the conduction offsets on 40, many of them derived from measured gaps. They were 0.91 and 0.93 eV off (root mean square). Half of the valence offsets were within 0.38 eV, but 19 missed by over 1 eV, and the worst by 3.9 eV. Sorted afterwards, those with a face that is said to be made neutral by a partly filled plane, or with a warning of a field, did no better than predicting no change, and those with a gap of over 6 eV were about 1.2 eV off. The work and the dipole are unchecked. About a fifth of the library was added after this comparison: most of its magnets, ordered alloys and semimetals, every crystal of over 24 atoms, and those with Pr, Nd or a noble gas.", "properties": {"valence offset": {"bar": "missed, with a mean error in a change of 0.92 eV, against a bar of 0.35 and 1.76 for predicting no change", "least_change_taken_as_resolved": "0.95 eV"}, "conduction offset": {"bar": "missed, with a mean error in a change of 0.70 eV, against a bar of 0.35 and 1.42 for predicting no change", "least_change_taken_as_resolved": "0.95 eV"}}}, "known_limit": "Our DFT code often warns that a k-mesh, which is shifted off Γ, lacks the crystal's symmetry. For 107 bulk crystals with that warning, the HSE06 gaps were within 0.1 eV of VASP's. Its effect on the slabs is untested.", "warnings": ["Nothing tests how far the two crystals would react in time, or whether this interface could be grown. Other faces, endings or oxygen contents can give very different values."], "caution": "Some of these results are doubtful; see the notes after them.", "substrate": {"formula": "NbFeSb", "space_group": "F-43m", "lattice_lengths_A": [5.91, 5.91, 5.91], "face": "(110)", "cells_in_the_ending": 1, "outer_planes_before_relaxing": "NbFeSb, NbFeSb at 2.1 Å", "on_the_relaxed_bare_face": "each element's outermost atom lies at a depth of 0.0 Å for Sb, 0.3 Å for Nb and 0.3 Å for Fe", "hse06_gap_eV": 1.26, "r2scan_rvv10_gap_without_spin_orbit_coupling_eV": 0.75, "spin_orbit_coupling_included": true, "bare_ionisation_energy_eV": 4.7, "bare_electron_affinity_eV": 3.44}, "film": {"formula": "CaHI", "space_group": "P4/nmm", "lattice_lengths_A": [4.012, 4.012, 8.758], "face": "(001)", "cells_in_the_ending": 1, "outer_planes_before_relaxing": "I, Ca at 1.6 Å, H₂ at 2.8 Å", "on_the_relaxed_bare_face": "each element's outermost atom lies at a depth of 0.0 Å for I, 1.6 Å for Ca and 2.8 Å for H", "note": "The lattice lengths are the unstrained crystal's, and the bare levels the strained film's.", "hse06_gap_eV": 3.91, "r2scan_rvv10_gap_without_spin_orbit_coupling_eV": 3.6, "spin_orbit_coupling_included": true, "bare_ionisation_energy_eV": 6.65, "bare_electron_affinity_eV": 2.74}, "fit": "3 cells of CaHI(001) on 2 of NbFeSb(110), with [100] along [1-10], in 49.4 Å² and 120 atoms; the film is strained by +4.2% and −1.8% in the plane and −1.3% along its normal", "values": {"valence_offset_eV": -2.55, "conduction_offset_eV": 0.11, "work_of_separation_J_per_m2": 0.59, "shortest_distance_across_A": 2.7, "interface_dipole_eV": -0.6, "alignment": "between types I and II, as the two conduction edges are nearly level"}, "standard_errors": {}, "definitions": {"valence_offset_eV": "The film's valence edge less the substrate's.", "conduction_offset_eV": "The film's conduction edge less the substrate's.", "work_of_separation_J_per_m2": "The energy to part the interface into two relaxed slabs, with the film still strained.", "shortest_distance_across_A": "The shortest distance between an atom of the substrate and one of the film.", "interface_dipole_eV": "How far joining raises the film's levels against the substrate's, from where a common vacuum level puts them."}, "search": ["the learned potential PET-MAD, with D3's dispersion, relaxed 32 placings, and has a work of separation of 0.52 J/m² for this one", "NbFeSb ends, before relaxing and in one cell of its face, in NbFeSb, NbFeSb at 2.1 Å", "CaHI ends, before relaxing and in one cell of its face, in I, Ca at 1.6 Å, H₂ at 2.8 Å"], "other_endings": [], "bonding": "shortest distance across 2.70 Å (I–Fe, the film's atom first); contacts within 1.17 times their covalent radii and 0.7 Å of both atoms' shortest: I–Fe 4.0 per nm² at 2.70–2.77 Å, I–Nb 4.0 per nm² at 3.18 Å", "structure": {"cell_A": [[4.179, 0.0, 0.0], [0.0, 11.82, 0.0], [0.0, 0.0, 60.48]], "symbols": "Nb Fe Sb Nb Fe Sb Nb Fe Sb Nb Fe Sb Nb Fe Sb Nb Fe Sb Nb Fe Sb Nb Fe Sb Nb Fe Sb Nb Fe Sb Nb Fe Sb Nb Fe Sb Nb Fe Sb Nb Fe Sb Nb Fe Sb Nb Fe Sb Nb Fe Sb Nb Fe Sb Nb Fe Sb Nb Fe Sb Nb Fe Sb Nb Fe Sb I Ca H H Ca I I Ca H H Ca I I Ca H H Ca I I Ca H H Ca I I Ca H H Ca I I Ca H H Ca I I Ca H H Ca I I Ca H H Ca I I Ca H H Ca I", "substrate_atoms": 66, "positions_from_the_learned_potential_A": [[4.18, 0.05, 7.29], [2.09, 1.48, 7.35], [4.18, 3.04, 7.0], [2.09, 2.96, 9.19], [0.0, 4.49, 9.26], [2.09, 0.0, 9.33], [0.0, 0.02, 11.39], [2.09, 1.49, 11.4], [4.18, 2.97, 11.33], [2.09, 2.96, 13.45], [0.0, 4.43, 13.45], [2.09, 5.91, 13.45], [0.0, 0.0, 15.54], [2.09, 1.48, 15.54], [0.0, 2.96, 15.54], [2.09, 2.96, 17.63], [0.0, 4.43, 17.63], [2.09, 0.0, 17.63], [0.0, 0.0, 19.72], [2.09, 1.48, 19.72], [0.0, 2.96, 19.72], [2.09, 2.96, 21.81], [0.0, 4.43, 21.81], [2.09, 0.0, 21.81], [0.0, 0.0, 23.88], [2.09, 1.48, 23.89], [4.18, 2.96, 23.91], [2.09, 2.94, 26.03], [0.0, 4.45, 25.99], [2.09, 11.82, 25.97], [4.18, 11.82, 27.97], [2.09, 1.41, 28.05], [4.18, 3.03, 28.16], [4.18, 5.96, 7.29], [2.09, 7.39, 7.35], [4.18, 8.95, 7.0], [2.09, 8.87, 9.19], [0.0, 10.4, 9.26], [2.09, 5.91, 9.33], [0.0, 5.93, 11.39], [2.09, 7.4, 11.4], [4.18, 8.88, 11.33], [2.09, 8.87, 13.45], [0.0, 10.34, 13.45], [2.09, 11.82, 13.45], [0.0, 5.91, 15.54], [2.09, 7.39, 15.54], [0.0, 8.87, 15.54], [2.09, 8.87, 17.63], [0.0, 10.34, 17.63], [2.09, 5.91, 17.63], [0.0, 5.91, 19.72], [2.09, 7.39, 19.72], [0.0, 8.87, 19.72], [2.09, 8.87, 21.81], [0.0, 10.34, 21.81], [2.09, 5.91, 21.81], [0.0, 5.92, 23.87], [2.09, 7.39, 23.88], [4.18, 8.87, 23.92], [2.09, 8.84, 26.04], [4.18, 10.38, 26.0], [2.09, 5.88, 25.94], [0.0, 5.92, 28.01], [2.09, 7.31, 27.96], [4.18, 8.92, 28.19], [0.01, 11.69, 53.48], [2.1, 9.72, 51.91], [2.1, 11.69, 50.71], [0.01, 9.72, 50.72], [0.01, 11.69, 49.52], [2.1, 9.72, 47.97], [0.01, 11.69, 44.82], [2.1, 9.72, 43.28], [2.1, 11.69, 42.07], [0.01, 9.72, 42.08], [0.01, 11.69, 40.88], [2.1, 9.72, 39.33], [0.01, 11.69, 36.18], [2.09, 9.7, 34.74], [2.09, 11.78, 33.61], [0.0, 9.69, 33.65], [0.0, 11.69, 32.57], [2.1, 9.78, 31.16], [0.01, 7.75, 53.48], [2.1, 5.78, 51.91], [2.1, 7.75, 50.71], [0.01, 5.78, 50.72], [0.01, 7.75, 49.52], [2.1, 5.78, 47.97], [0.01, 7.75, 44.82], [2.1, 5.78, 43.28], [2.1, 7.75, 42.07], [0.01, 5.78, 42.08], [0.01, 7.75, 40.88], [2.1, 5.78, 39.33], [0.01, 7.75, 36.18], [2.1, 5.72, 34.66], [2.09, 7.65, 33.49], [0.0, 5.71, 33.29], [0.0, 7.79, 32.41], [2.1, 6.01, 30.33], [0.01, 3.81, 53.48], [2.1, 1.84, 51.91], [2.1, 3.81, 50.71], [0.01, 1.84, 50.72], [0.01, 3.81, 49.52], [2.1, 1.84, 47.97], [0.01, 3.81, 44.82], [2.1, 1.84, 43.28], [2.1, 3.81, 42.07], [0.01, 1.84, 42.08], [0.01, 3.81, 40.88], [2.1, 1.84, 39.33], [0.01, 3.81, 36.18], [2.09, 1.92, 34.7], [2.09, 3.84, 33.24], [0.0, 1.95, 33.43], [0.0, 3.78, 32.01], [2.09, 1.6, 30.73]], "relaxed_positions_A": [[4.18, 0.05, 7.29], [2.09, 1.48, 7.35], [4.18, 3.04, 7.0], [2.09, 2.96, 9.19], [0.0, 4.49, 9.26], [2.09, 0.0, 9.33], [0.0, 0.02, 11.39], [2.09, 1.49, 11.4], [4.18, 2.97, 11.33], [2.09, 2.96, 13.45], [0.0, 4.43, 13.45], [2.09, 5.91, 13.45], [0.0, 0.0, 15.54], [2.09, 1.48, 15.54], [0.0, 2.96, 15.54], [2.09, 2.96, 17.63], [0.0, 4.43, 17.63], [2.09, 0.0, 17.63], [0.0, 0.0, 19.72], [2.09, 1.48, 19.72], [0.0, 2.96, 19.72], [2.09, 2.96, 21.81], [0.0, 4.43, 21.81], [2.09, 0.0, 21.81], [0.0, 0.01, 23.89], [2.09, 1.47, 23.9], [4.18, 2.96, 23.91], [2.09, 2.92, 26.03], [0.0, 4.46, 26.0], [2.09, 11.8, 25.96], [4.18, 11.79, 27.97], [2.09, 1.41, 28.03], [4.18, 3.01, 28.12], [4.18, 5.96, 7.29], [2.09, 7.39, 7.35], [4.18, 8.95, 7.0], [2.09, 8.87, 9.19], [0.0, 10.4, 9.26], [2.09, 5.91, 9.33], [0.0, 5.93, 11.39], [2.09, 7.4, 11.4], [4.18, 8.88, 11.33], [2.09, 8.87, 13.45], [0.0, 10.34, 13.45], [2.09, 11.82, 13.45], [0.0, 5.91, 15.54], [2.09, 7.39, 15.54], [0.0, 8.87, 15.54], [2.09, 8.87, 17.63], [0.0, 10.34, 17.63], [2.09, 5.91, 17.63], [0.0, 5.91, 19.72], [2.09, 7.39, 19.72], [0.0, 8.87, 19.72], [2.09, 8.87, 21.81], [0.0, 10.34, 21.81], [2.09, 5.91, 21.81], [0.0, 5.92, 23.87], [2.09, 7.38, 23.89], [4.18, 8.87, 23.92], [2.09, 8.82, 26.05], [4.18, 10.38, 26.02], [2.09, 5.87, 25.94], [0.0, 5.89, 28.0], [2.09, 7.29, 27.97], [4.18, 8.92, 28.19], [0.01, 11.7, 53.52], [2.1, 9.72, 51.95], [2.09, 11.7, 50.75], [0.0, 9.72, 50.75], [0.0, 11.7, 49.55], [2.09, 9.72, 48.01], [0.0, 11.69, 44.86], [2.09, 9.72, 43.31], [2.09, 11.7, 42.11], [0.0, 9.73, 42.11], [0.0, 11.7, 40.91], [2.09, 9.72, 39.37], [0.0, 11.69, 36.22], [2.09, 9.71, 34.7], [2.09, 11.77, 33.61], [0.0, 9.69, 33.64], [0.0, 11.68, 32.53], [2.09, 9.77, 31.16], [0.01, 7.76, 53.52], [2.1, 5.78, 51.95], [2.09, 7.76, 50.75], [0.0, 5.78, 50.75], [0.0, 7.75, 49.55], [2.09, 5.78, 48.01], [0.0, 7.75, 44.86], [2.09, 5.78, 43.31], [2.09, 7.76, 42.11], [0.0, 5.79, 42.11], [0.0, 7.75, 40.91], [2.09, 5.78, 39.37], [0.0, 7.75, 36.22], [2.09, 5.73, 34.65], [2.09, 7.65, 33.51], [0.0, 5.71, 33.32], [0.0, 7.79, 32.38], [2.09, 5.97, 30.4], [0.01, 3.82, 53.52], [2.1, 1.84, 51.95], [2.09, 3.82, 50.75], [0.0, 1.84, 50.75], [0.0, 3.81, 49.55], [2.09, 1.84, 48.01], [0.0, 3.81, 44.86], [2.09, 1.84, 43.31], [2.09, 3.82, 42.11], [0.0, 1.85, 42.11], [0.0, 3.81, 40.91], [2.09, 1.84, 39.37], [0.0, 3.81, 36.22], [2.09, 1.92, 34.67], [2.09, 3.85, 33.27], [0.0, 1.95, 33.44], [0.0, 3.79, 31.98], [2.09, 1.61, 30.72]], "largest_force_eV_per_A": 0.067}, "notes_on_the_results": {"warnings": ["Alone, the slab of NbFeSb has states deep in its gap, as a face that isn't fully reconstructed does. Its bare levels, the dipole and the work may therefore be far from a real surface's, and so may the line-up where the crystals hardly bond.", "The joined cell has next to no gap in r²SCAN, so the offsets depend on how the states there are filled."]}, "run_times": ["structure search with the learned potential PET-MAD and D3 (120 atoms): 121 s on 16 vCPUs (AMD EPYC).", "r²SCAN+rVV10 potentials and edges of a bulk crystal in our DFT code, 2 runs (3 to 6 atoms): 3 to 4 s each on 16 vCPUs (AMD EPYC).", "HSE06 band edges of a bulk crystal in our DFT code, 2 runs (3 to 6 atoms): 10 to 11 s each on 16 vCPUs (AMD EPYC).", "r²SCAN+rVV10 relaxation of a slab in our DFT code, 3 runs (54 to 120 atoms): 41 to 733 s each on 16 vCPUs (Intel Xeon).", "r²SCAN+rVV10 single point of a slab in our DFT code, 3 runs (54 to 120 atoms): 35 to 246 s each on 16 vCPUs (AMD EPYC, Intel Xeon)."]}